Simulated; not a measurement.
{"material": "C2/c SrGeO₃(10-1) on P-3m1 Bi₄GeTe₇(0001)", "family": "junctions of semiconductors and insulators", "design": {"substrate": "Bi4GeTe7", "film": "SrGeO3", "fit": 1}, "method": "Our DFT code. r²SCAN+rVV10 with PAW at 480 eV and a dipole correction, on two stoichiometric slabs that meet at one interface, in vacuum. A metal's slab is about 12 Å thick, and another's about 18 to 22 Å, or less in the densest crystals. The learned potential PET-MAD, with D3, thins the strained film, relaxes each slab's far face, and searches the placings of a few stored endings. It moves a magnetic metal, and some other magnets, only as a whole, and those thin as a usual metal does. For up to three pairs of endings, DFT then relaxes up to 6 Å on each side of the interface, with the rest of the film rigid, and the same atoms of each slab alone. The values are those of the pair with the highest work of separation less the cost of its two cuts, which is the potential's less what the bare slabs gain in DFT. Band edges are the unstrained bulk crystals' in HSE06, plus spin–orbit shifts from r²SCAN in VASP where an element is as heavy as Cu (in a magnet, only with Se, Br, Te or I). They are lined up by the atoms' potentials in each slab's middle, and followed to the interface along any field there. Where a metal's carriers enter r²SCAN's own bands, they are read just behind the relaxed atoms. The crystals were relaxed once beforehand in VASP's r²SCAN+rVV10, and PET-MAD ranked their faces.", "check_against_measurements": {"summary": "The valence offsets were compared with published measurements on 103 pairs, whatever face was measured, and the conduction offsets on 40, many of them derived from measured gaps. They were 0.91 and 0.93 eV off (root mean square). Half of the valence offsets were within 0.38 eV, but 19 missed by over 1 eV, and the worst by 3.9 eV. Sorted afterwards, those with a face that is said to be made neutral by a partly filled plane, or with a warning of a field, did no better than predicting no change, and those with a gap of over 6 eV were about 1.2 eV off. The work and the dipole are unchecked. About a fifth of the library was added after this comparison: most of its magnets, ordered alloys and semimetals, every crystal of over 24 atoms, and those with Pr, Nd or a noble gas.", "properties": {"valence offset": {"bar": "missed, with a mean error in a change of 0.92 eV, against a bar of 0.35 and 1.76 for predicting no change", "least_change_taken_as_resolved": "0.95 eV"}, "conduction offset": {"bar": "missed, with a mean error in a change of 0.70 eV, against a bar of 0.35 and 1.42 for predicting no change", "least_change_taken_as_resolved": "0.95 eV"}}}, "no_result": "The band edges of bulk Bi₄GeTe₇ couldn't be calculated, so no DFT was run on the interface. The electrons did not reach self-consistency.", "run_times": ["r²SCAN+rVV10 potentials and edges of a bulk crystal in our DFT code, 2 runs (12 to 30 atoms): 7 to 19 s each on 16 vCPUs (AMD EPYC).", "HSE06 band edges of a bulk crystal in our DFT code (12 atoms): 29 s on 16 vCPUs (AMD EPYC).", "HSE06 band edges of a bulk crystal in our DFT code (30 atoms): 25 s on 60 vCPUs (Intel Xeon).", "structure search with the learned potential PET-MAD and D3 (192 atoms): 394 s on 16 vCPUs (AMD EPYC)."]}